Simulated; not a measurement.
{"series": "Ordered monolayers: R = butyl; bare RuO₂(110); 3.40 molecules per nm²", "what_changes": "the head", "about": "These values are gathered from the members' own records, and the series may have further members that aren't given here. A pair of members is compared in the methods that have both. The methods disagree on it if two put it in opposite orders, each by more than any stated margin, and it's otherwise too close to tell if one is within that margin. Signs are counted likewise. A percentage is null where the mean size is within the margin. Agreement between methods doesn't show that they're right.", "quantities": [{"quantity": "the energy of the equation, per molecule, in eV", "methods_and_checks": ["Plane-wave PAW DFT in VASP 6.6.1, at 0 K with no vibrations. rev-vdW-DF2 relaxed the structures, and r²SCAN+rVV10, optB88-vdW and BEEF-vdW are single points on those. These calculations missed our marks against measured monolayers, as their changes of work function are off by 69 to 87%, mostly too negative, and their energies are unchecked. A second, harder search of 55 random layers found a packing over 0.1 eV lower for 3 of them, by up to 0.3 eV (16%). It moved their changes of work function, which depend strongly on the packing, by about 0.14 eV (12%) on average, and by up to 1.6 eV."], "members": [{"member": "R–COOH → RCOO* + H*", "note": "A run with spin in rev-vdW-DF2, on the relaxations' k-points, kept 1.8 μB a cell, which the values leave out.", "rev-vdW-DF2": -2.63, "r²SCAN+rVV10": -2.83, "optB88-vdW": -2.88, "BEEF-vdW": -2.1}, {"member": "R–NH₂ → RNH₂*", "note": "A run with spin in rev-vdW-DF2, on the relaxations' k-points, kept 1.7 μB a cell, which the values leave out.", "rev-vdW-DF2": -2.17, "r²SCAN+rVV10": -2.28, "optB88-vdW": -2.35, "BEEF-vdW": -1.69}, {"member": "R–OH → RO* + H*", "note": "A run with spin in rev-vdW-DF2, on the relaxations' k-points, kept 1.0 μB a cell, which the values leave out.", "rev-vdW-DF2": -1.92, "r²SCAN+rVV10": -2.07, "optB88-vdW": -2.13, "BEEF-vdW": -1.45}, {"member": "R–PO(OH)₂ → RPO₃H* + H*", "note": "A proton has passed between the cell's heads, which hold 0 and 2 acidic H, so the equation gives only their average form. A run with spin in rev-vdW-DF2, on the relaxations' k-points, kept 1.2 μB a cell, which the values leave out.", "rev-vdW-DF2": -3.29, "r²SCAN+rVV10": -3.57, "optB88-vdW": -3.56, "BEEF-vdW": -2.6}, {"member": "R–SH → RS* + H*", "note": "A run with spin in rev-vdW-DF2, on the relaxations' k-points, kept 0.8 μB a cell, which the values leave out.", "rev-vdW-DF2": -2.33, "r²SCAN+rVV10": -2.51, "optB88-vdW": -2.5, "BEEF-vdW": -1.8}, {"member": "R–SO₃H → RSO₃* + H*", "note": "A run with spin in rev-vdW-DF2, on the relaxations' k-points, kept 2.0 μB a cell, which the values leave out.", "rev-vdW-DF2": -2.81, "r²SCAN+rVV10": -3.09, "optB88-vdW": -3.09, "BEEF-vdW": -2.32}], "agreement": {"margin": 0.1, "all methods": {"on_each_member's_sign": {"agree": 6, "disagree": 0}, "on_each_pair's_order": {"agree": 15, "disagree": 0}}, "r²SCAN+rVV10 against rev-vdW-DF2": {"on_each_member's_sign": {"agree": 6, "disagree": 0}, "on_each_pair's_order": {"agree": 15, "disagree": 0}, "mean_difference": -0.2, "mean_absolute_difference_as_percent_of_the_mean_size": 7.9, "mean_absolute_difference_in_changes_between_members_as_percent_of_their_mean_size": 13.9}, "optB88-vdW against rev-vdW-DF2": {"on_each_member's_sign": {"agree": 6, "disagree": 0}, "on_each_pair's_order": {"agree": 15, "disagree": 0}, "mean_difference": -0.227, "mean_absolute_difference_as_percent_of_the_mean_size": 9.0, "mean_absolute_difference_in_changes_between_members_as_percent_of_their_mean_size": 9.5}, "BEEF-vdW against rev-vdW-DF2": {"on_each_member's_sign": {"agree": 6, "disagree": 0}, "on_each_pair's_order": {"agree": 15, "disagree": 0}, "mean_difference": 0.532, "mean_absolute_difference_as_percent_of_the_mean_size": 21.1, "mean_absolute_difference_in_changes_between_members_as_percent_of_their_mean_size": 14.2}}}, {"quantity": "the change of work function, in eV", "methods_and_checks": ["Plane-wave PAW DFT in VASP 6.6.1, at 0 K with no vibrations. rev-vdW-DF2 relaxed the structures, and r²SCAN+rVV10, optB88-vdW and BEEF-vdW are single points on those. These calculations missed our marks against measured monolayers, as their changes of work function are off by 69 to 87%, mostly too negative, and their energies are unchecked. A second, harder search of 55 random layers found a packing over 0.1 eV lower for 3 of them, by up to 0.3 eV (16%). It moved their changes of work function, which depend strongly on the packing, by about 0.14 eV (12%) on average, and by up to 1.6 eV."], "members": [{"member": "R–COOH → RCOO* + H*", "note": "A run with spin in rev-vdW-DF2, on the relaxations' k-points, kept 1.8 μB a cell, which the values leave out.", "rev-vdW-DF2": -0.78, "r²SCAN+rVV10": -0.67, "optB88-vdW": -0.75, "BEEF-vdW": -0.66}, {"member": "R–NH₂ → RNH₂*", "note": "A run with spin in rev-vdW-DF2, on the relaxations' k-points, kept 1.7 μB a cell, which the values leave out.", "rev-vdW-DF2": -1.99, "r²SCAN+rVV10": -1.95, "optB88-vdW": -1.98, "BEEF-vdW": -1.94}, {"member": "R–OH → RO* + H*", "note": "A run with spin in rev-vdW-DF2, on the relaxations' k-points, kept 1.0 μB a cell, which the values leave out.", "rev-vdW-DF2": -0.62, "r²SCAN+rVV10": -0.52, "optB88-vdW": -0.6, "BEEF-vdW": -0.52}, {"member": "R–PO(OH)₂ → RPO₃H* + H*", "note": "A proton has passed between the cell's heads, which hold 0 and 2 acidic H, so the equation gives only their average form. A run with spin in rev-vdW-DF2, on the relaxations' k-points, kept 1.2 μB a cell, which the values leave out.", "rev-vdW-DF2": -0.63, "r²SCAN+rVV10": -0.48, "optB88-vdW": -0.61, "BEEF-vdW": -0.52}, {"member": "R–SH → RS* + H*", "note": "A run with spin in rev-vdW-DF2, on the relaxations' k-points, kept 0.8 μB a cell, which the values leave out.", "rev-vdW-DF2": -0.84, "r²SCAN+rVV10": -0.75, "optB88-vdW": -0.82, "BEEF-vdW": -0.75}, {"member": "R–SO₃H → RSO₃* + H*", "note": "A run with spin in rev-vdW-DF2, on the relaxations' k-points, kept 2.0 μB a cell, which the values leave out.", "rev-vdW-DF2": 0.02, "r²SCAN+rVV10": 0.17, "optB88-vdW": 0.04, "BEEF-vdW": 0.15}], "agreement": {"margin": 0.3, "all methods": {"on_each_member's_sign": {"agree": 5, "disagree": 0, "too_close_to_tell": 1}, "on_each_pair's_order": {"agree": 9, "disagree": 0, "too_close_to_tell": 6}}, "r²SCAN+rVV10 against rev-vdW-DF2": {"on_each_member's_sign": {"agree": 5, "disagree": 0, "too_close_to_tell": 1}, "on_each_pair's_order": {"agree": 9, "disagree": 0, "too_close_to_tell": 6}, "mean_difference": 0.107, "mean_absolute_difference_as_percent_of_the_mean_size": 13.1, "mean_absolute_difference_in_changes_between_members_as_percent_of_their_mean_size": 6.8}, "optB88-vdW against rev-vdW-DF2": {"on_each_member's_sign": {"agree": 5, "disagree": 0, "too_close_to_tell": 1}, "on_each_pair's_order": {"agree": 9, "disagree": 0, "too_close_to_tell": 6}, "mean_difference": 0.02, "mean_absolute_difference_as_percent_of_the_mean_size": 2.5, "mean_absolute_difference_in_changes_between_members_as_percent_of_their_mean_size": 0.9}, "BEEF-vdW against rev-vdW-DF2": {"on_each_member's_sign": {"agree": 5, "disagree": 0, "too_close_to_tell": 1}, "on_each_pair's_order": {"agree": 9, "disagree": 0, "too_close_to_tell": 6}, "mean_difference": 0.1, "mean_absolute_difference_as_percent_of_the_mean_size": 12.3, "mean_absolute_difference_in_changes_between_members_as_percent_of_their_mean_size": 4.6}}}]}